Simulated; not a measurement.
{"formula": "Bi2CmO4Br", "space_group": "P4/mmm", "property": "Bader charges", "method": {"name": "r²SCAN, with Bader's analysis of the density", "program": "our DFT code", "known_error": "In our tests on over 100 crystals, our DFT code's and VASP's mean charges of an element differed by 0.01 e in the median, and by about 0.3 e at most, in perchlorates, where our DFT code's match a calculation with all the electrons."}, "notes": ["A Bader charge is not an oxidation state: in a salt it's usually smaller, and in an alloy it also counts how the atoms share the space.", "Our own script averages the atoms' charges, and gives any maximum of the density on a bond between two like atoms of a non-metal or metalloid to those atoms.", "The values leave out spin–orbit coupling.", "The remaining notes are on the crystal's structure and ground state.", "Nearly all the compounds of Cm from which the hull is built are copies of like elements' compounds, so a missing competing phase is likelier than usual.", "The ground state's two gaps alone don't show whether spin–orbit coupling has inverted the bands.", "With spin–orbit coupling a gap in r²SCAN is usually too narrow, unless the bands are inverted, so it needn't be nearer the real one than the gap without.", "r²SCAN can choose the wrong magnetic order, or give one to a crystal that really has none."], "structure": {"cell": {"a": 3.932, "c": 9.347}, "sites": [["Bi", "2g", 0, 0, 0.2716], ["Cm", "1c", 0.5, 0.5, 0], ["O", "4i", 0, 0.5, 0.156], ["Br", "1d", 0.5, 0.5, 0.5]], "relaxed_in": "r²SCAN", "starting_structure": "a guess, made by putting other elements into another crystal's structure, with its cell estimated from like compounds, by learned potentials and a fit to DFT's volumes"}, "values": {"mean_charges_e": {"Bi": 1.86, "Cm": 2.17, "O": -1.29, "Br": -0.73}, "mean_basin_volumes_Å3": {"Bi": 20.5, "Cm": 16.5, "O": 13.4, "Br": 33.5}}, "ground_state": {"method": "r²SCAN", "program": "our DFT code", "energy_above_hull_meV_per_atom": 0, "magnetic_order": "antiferromagnetic"}, "notes_on_the_results": {"notes": ["The remaining notes are on the crystal's structure and ground state.", "At its size, the gap in r²SCAN is typically 20 to 40% too narrow, by our tests, and can be under half the real one."]}, "run_times": {"this_property": ["Our DFT code, r²SCAN single point with Bader charges (16 atoms, 128 k-points, spin-polarised): 75 s on 4 vCPUs (Intel Xeon)."]}}